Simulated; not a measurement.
{"formula": "Co3Ta2Se8", "space_group": "Pbam", "property": "magnetic ground state among collinear orders", "method": {"name": "r²SCAN", "program": "dft", "known_error": "On metals of V to Ni other than oxides and halides in our tests, it told rightly whether a magnet has a net moment or is an antiferromagnet in 82 of 96, made strong magnets' net moments 14% too large on average, and gave moments to 13 of 22 that have no magnetic order. Its competing phases and elements may have used any of our builds. Put on one zero, their energies agreed within 0.13 meV per atom in nine of ten, but about one magnetic run in fifty ended in another state."}, "notes": ["The moments are spins alone, and a site's is that within a sphere whose radius is about 0.4 of its atom's shortest bond.", "A label such as Co1 counts that element's sites, in the structure's order.", "The values with spin–orbit coupling rest on a further run, with no atom moved and the spins started along c. All the others leave it out.", "Without a U, r²SCAN can turn an insulating sulfide or selenide with moments into a metal, as r²SCAN did GaV₄S₈ in our tests, though most such metals had no gap in HSE06 either.", "r²SCAN can give a metal moments that are too large, or that the real one lacks, and can choose the wrong order."], "caution": "Some of these results are doubtful; see the notes after them.", "values": {"magnetic_order": "ferromagnetic", "kind_of_order_is_decided_in_this_method": true, "net_moment_μB_per_formula_unit": 3.0, "magnetisation_T": 0.12, "site_moments_μB": {"Co1": 1.28, "Co2": 1.11, "Ta": -0.12}, "spin_polarisation_at_fermi_level_percent": -100, "whole_band_gap_of_the_insulating_spin_eV": 0.54, "with_spin_orbit": {"sizes_of_spin_moments_μB": {"Co": {"from": 1.11, "to": 1.28}}, "net_spin_moment_μB_per_formula_unit": 2.99}, "without_it_on_the_same_k_points": {"sizes_of_spin_moments_μB": {"Co": {"from": 1.11, "to": 1.28}}, "net_spin_moment_μB_per_formula_unit": 3.0}, "list_of_orders": [{"order": "parallel spins", "energy_meV_per_magnetic_atom": 0}, {"order": "spins opposed in none of the Co1–Co1 pairs at 3.42 Å, all of the Co1–Co2 pairs at 4.38 Å and none at 5.17 Å", "energy_meV_per_magnetic_atom": 7.2}, {"order": "spins opposed in none of the Co1–Co1 pairs at 3.42 Å, all of the Co1–Co2 pairs at 4.38 Å and all at 5.17 Å", "energy_meV_per_magnetic_atom": 9.6}, {"order": "spins opposed in all of the Co1–Co1 pairs at 3.42 Å, none of the Co1–Co2 pairs at 4.38 Å and all at 5.17 Å", "energy_meV_per_magnetic_atom": 11.1}]}, "structure": {"cell": {"a": 10.891, "b": 15.095, "c": 3.42}, "sites": [["Co", "2a", 0, 0, 0], ["Co", "4g", 0.1482, 0.27, 0], ["Ta", "4h", 0.1892, 0.8746, 0.5], ["Se", "4g", 0.0132, 0.8446, 0], ["Se", "4g", 0.2143, 1.002, 0], ["Se", "4h", 0.076, 0.3646, 0.5], ["Se", "4h", 0.2276, 0.7087, 0.5]], "relaxed_in": "r²SCAN", "starting_structure": "a guess, made by putting other elements into another crystal's structure, and relaxing or resizing it with learned potentials"}, "ground_state": {"method": "r²SCAN", "program": "dft", "energy_above_hull_meV_per_atom": 49}, "notes_on_the_results": {"notes": ["By their coarse meshes of k-points, the list's energies can be several meV off.", "The polarisation is averaged over about 0.1 eV, and is negative since it favours the minority spin.", "This is the lowest state found from 15 collinear starts. The list's distances and energies, per Co, are from rougher runs with fewer k-points, on the structure relaxed from parallel spins. With the two compared states relaxed and with the full k-points, the best other state of short period (spins opposed in none of the Co1–Co1 pairs at 3.42 Å, all of Co1–Co2 at 4.38 Å and all at 5.17 Å) lies 7.0 meV per Co higher. An order that turns over less often, as with two layers up and two down, or unevenly, as with one spin in four, lies closer to parallel spins, at +5.0 meV per Co with the full k-points, but isn't counted as the best other state. The list leaves out further states, from +13.6 up.", "It is a half-metal, with its gap in the majority spin."]}}